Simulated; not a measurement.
{"series": "Adsorption of the hydrogen halides on α-quartz SiO₂(0001) with 9.7 F per nm², beyond DFT", "what_changes": "the halogen", "about": "These values are gathered from the members' own records, and the series may have further members that aren't given here. A pair of members is compared in the methods that have both. The methods disagree on it if two put it in opposite orders, each by more than any stated margin, and it's otherwise too close to tell if one is within that margin. Signs are counted likewise. A percentage is null where the mean size is within the margin. Agreement between methods doesn't show that they're right.", "quantities": [{"quantity": "adsorption energy, in eV", "methods_and_checks": ["Plane-wave PAW DFT, with one adsorbate in a periodic slab's cell. A learned potential proposed the poses, r²SCAN+rVV10 relaxed the best, and the other functionals took its lowest structure, which they relaxed again on metals and left as it was elsewhere, so another form may be lower in them. Each value is for the lowest structure found in which the adsorbate stays whole, counted from the clean slab and the free adsorbate, and is negative for binding. A member that reacted in every start, or in effect in its lowest structure, is missing. Reactions weren't searched for and no barrier was calculated, so a member with no remark on a lower product may be only metastable too. Members can also differ in their cell, as each one's coverage shows, and unlike surfaces in their slab's thickness and in how fully they're ended. The methods beyond DFT are single points on r²SCAN+rVV10's structures. The RPA takes the whole slab and PBEsol's orbitals, and rSE adds renormalised single excitations. A CCSD(T)-corrected value is RPA+rSE's on the slab, or failing that r²SCAN+rVV10's, plus CCSD(T)'s difference from it on a capped cluster."], "members": [{"member": "HF", "note": "0.7 per nm²; hydrogen-bonded; in r²SCAN+rVV10 its class is unchecked against measurements; in CCSD(T) its class is unchecked against measurements", "CCSD(T)-corrected": -0.24, "RPA+rSE": -0.26, "RPA": -0.19, "r²SCAN+rVV10": -0.31, "rev-vdW-DF2": -0.22, "RPBE-D3": -0.18, "HSE06-D3": -0.23, "ωB97M-V": -0.27}, {"member": "HCl", "note": "0.7 per nm²; hydrogen-bonded; in r²SCAN+rVV10 its class is unchecked against measurements; in CCSD(T) its class is unchecked against measurements", "CCSD(T)-corrected": -0.17, "RPA+rSE": -0.18, "RPA": -0.13, "r²SCAN+rVV10": -0.22, "rev-vdW-DF2": -0.16, "RPBE-D3": -0.16, "HSE06-D3": -0.2, "ωB97M-V": -0.2}], "agreement": {"margin": 0.05, "all methods": {"on_each_member's_sign": {"agree": 2, "disagree": 0}, "on_each_pair's_order": {"agree": 0, "disagree": 0, "too_close_to_tell": 1}}, "RPA+rSE against CCSD(T)-corrected": {"on_each_member's_sign": {"agree": 2, "disagree": 0}, "on_each_pair's_order": {"agree": 1, "disagree": 0}, "mean_difference": -0.015, "mean_absolute_difference_as_percent_of_the_mean_size": 7.3, "mean_absolute_difference_in_changes_between_members_as_percent_of_their_mean_size": 14.3}, "RPA against CCSD(T)-corrected": {"on_each_member's_sign": {"agree": 2, "disagree": 0}, "on_each_pair's_order": {"agree": 1, "disagree": 0}, "mean_difference": 0.045, "mean_absolute_difference_as_percent_of_the_mean_size": 22.0, "mean_absolute_difference_in_changes_between_members_as_percent_of_their_mean_size": 14.3}, "r²SCAN+rVV10 against CCSD(T)-corrected": {"on_each_member's_sign": {"agree": 2, "disagree": 0}, "on_each_pair's_order": {"agree": 1, "disagree": 0}, "mean_difference": -0.06, "mean_absolute_difference_as_percent_of_the_mean_size": 29.3, "mean_absolute_difference_in_changes_between_members_as_percent_of_their_mean_size": 28.6}, "rev-vdW-DF2 against CCSD(T)-corrected": {"on_each_member's_sign": {"agree": 2, "disagree": 0}, "on_each_pair's_order": {"agree": 1, "disagree": 0}, "mean_difference": 0.015, "mean_absolute_difference_as_percent_of_the_mean_size": 7.3, "mean_absolute_difference_in_changes_between_members_as_percent_of_their_mean_size": 14.3}, "RPBE-D3 against CCSD(T)-corrected": {"on_each_member's_sign": {"agree": 2, "disagree": 0}, "on_each_pair's_order": {"agree": 0, "disagree": 0, "too_close_to_tell": 1}, "mean_difference": 0.035, "mean_absolute_difference_as_percent_of_the_mean_size": 17.1, "mean_absolute_difference_in_changes_between_members_as_percent_of_their_mean_size": 71.4}, "HSE06-D3 against CCSD(T)-corrected": {"on_each_member's_sign": {"agree": 2, "disagree": 0}, "on_each_pair's_order": {"agree": 0, "disagree": 0, "too_close_to_tell": 1}, "mean_difference": -0.01, "mean_absolute_difference_as_percent_of_the_mean_size": 9.8, "mean_absolute_difference_in_changes_between_members_as_percent_of_their_mean_size": 57.1}, "ωB97M-V against CCSD(T)-corrected": {"on_each_member's_sign": {"agree": 2, "disagree": 0}, "on_each_pair's_order": {"agree": 1, "disagree": 0}, "mean_difference": -0.03, "mean_absolute_difference_as_percent_of_the_mean_size": 14.6, "mean_absolute_difference_in_changes_between_members_as_percent_of_their_mean_size": 0.0}}}]}